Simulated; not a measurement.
{"formula": "Ba6N2Te3", "space_group": "R-3c", "property": "effective masses", "method": {"name": "r²SCAN+rVV10 without spin–orbit coupling or phonons, as the bare bands' conductivity masses, averaged over each edge's carriers at 300 K", "program": "The DFT code and BoltzTraP2 26.3.1", "known_error": "In our tests against HSE06 with spin–orbit coupling, r²SCAN's mean masses were 8% off for the electrons of 12 semiconductors and 13% off for the holes of nine, which were mostly too light."}, "notes": ["A carrier's mass is the harmonic mean over directions.", "The distance to the next band is the least at one k-point, among the states within 0.1 eV of the edge.", "Spin–orbit coupling on its heavy atoms can change the masses markedly.", "Coordinates of k are in the reciprocal axes of the conventional cell.", "The remaining notes are on the crystal's structure and ground state.", "The gap in r²SCAN+rVV10 is typically 20 to 30% too narrow, by our tests."], "structure": {"cell": {"a": 13.337, "c": 14.47}, "sites": [["Ba", "36f", 0.0311, 0.1681, 0.3788], ["N", "6a", 0, 0, 0.25], ["N", "6b", 0, 0, 0], ["Te", "18e", 0.3894, 0, 0.25]], "relaxed_in": "r²SCAN+rVV10", "starting_structure": "a guess, made by putting other elements into another crystal's structure, and relaxing or resizing it with learned potentials"}, "values": {"electron_mass_mₑ": 0.96, "electron_masses_by_direction_mₑ": {"in the ab plane": 1.9, "along c": 0.48}, "electron_density_of_states_mass_mₑ": 2.6, "effective_density_of_conduction_states_at_300_K_per_cm3": 1e+20, "conduction_bottom_at": "zone-boundary point k = (0.5, 0.5, 0)", "distance_to_the_next_conduction_band_eV": 0.0, "hole_mass_mₑ": 1.9, "hole_masses_by_direction_mₑ": {"in the ab plane": 3.3, "along c": 1.0}, "hole_density_of_states_mass_mₑ": 2.7, "effective_density_of_valence_states_at_300_K_per_cm3": 1.1e+20, "valence_top_at": "Γ", "distance_to_the_next_valence_band_eV": 0.0}, "ground_state": {"method": "r²SCAN+rVV10", "program": "dft", "energy_above_hull_meV_per_atom": 0, "magnetic_order": "none"}, "run_times": {"this_property": ["r²SCAN+rVV10 single point with band energies, 6 runs (22 atoms, 3×3×3 k-mesh): from 14 s (bands at 11 k-points) to 72 s (bands at 320 k-points) on 16 vCPUs (AMD EPYC), summing to 4.5 min.", "BoltzTraP2, band interpolation and Boltzmann transport (22 atoms, 13 bands, 361 irreducible k-points): 12 s on 4 vCPUs (Intel Xeon).", "Together these used 74 vCPU-minutes."]}}